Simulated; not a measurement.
{"title": "Electromigration barriers: the Si interstitial in Rh2Si", "crystal": {"formula": "Rh2Si", "structure": "space group Pnma", "space group": "Pnma (62)", "r²SCAN conventional cell's edges in Å, and its angles": [5.46, 3.923, 7.362, 90.0, 90.0, 90.0]}, "method": "Plane-wave PAW DFT in our DFT code, in a periodic cell of 96 sites, at the perfect crystal's lattice at 0 K, with no spin–orbit coupling or zero-point energy. The learned potential PET-MAD proposed the starting structures, and gives none of the values. Structures and vibrations are r²SCAN's, without spin, with 0.25 eV of Gaussian smearing and k-points about 0.23 Å⁻¹ apart. Energies are single points on an interpolated mesh that is three times as fine, extrapolated from 0.15 eV of smearing to none, each with a search for lower electronic and magnetic states at 0.40 Å⁻¹. PBEsol and RPBE take those structures, scaled to their own volumes of the crystal. The smooth cutoff's middle is 450 eV in r²SCAN and 360 eV in the others. Each energy is corrected to zero pressure, by r²SCAN's stress and bulk modulus. The vibrations of form 2 were run separately, in 11 minutes on an H100, and aren't among its listed runs.", "lab_check": "This method missed its lab check. The main method differed from the measured values of 12 energies of vacancies' formation and migration by 12% on average; 5 elements' activation energies of self-diffusion by 3% on average; 5 elements' diffusion coefficients at high temperatures by a factor of 6.9 on average (all too low); 7 tracers' activation energies in compounds by 27% on average (5 too high); and 4 tracers' diffusion coefficients in compounds by a factor of 110 on average (all too low). Those are in Al, Co, Cu, Mo, MoSi2, Ni2Si, Ni3Al, NiAl, TiAl and W, and we found no firm value for Ru, Rh or Ir. Only the compounds' tracers were outside our limits. Compounds were taken as exactly stoichiometric, though a slight excess of one element can move their energies by more than these misses.", "our_tests": "In r²SCAN, in five or six crystals of high symmetry, cells of over twice the size moved 24 single defects' formation energies by 2% on average (0.13 eV at most), and 10 vacancies' barriers by 2% (0.08 eV). One of those cells' 9 searches for an interstitial missed its lowest form, by 0.2 eV. Denser k-points moved such energies by under 1% on average, and prefactors by up to threefold. A second search, on another potential, repeated 20 of 20 defects' barriers, and VASP's single points differed on 13 by under 1% on average (0.04 eV at most). A search can still miss a lower form or route. ", "about": "As this defect travels it carries 1 Si atom with it. A migration barrier is the highest saddle of the lowest route found on which the defect advances without end, over the lowest form that has the same atoms, which needn't lie on that route. How much it carries depends on its number too, so the activation energy adds its formation energy, with atoms taken from or given to the bulk. That is an effective energy at 300 °C, with the chemical potentials that the bulk's single defects set at the exact composition. Rates are from classical harmonic transition-state theory, with the forms in equilibrium with each other, and are poor for barriers under about 0.15 eV. All methods use r²SCAN's vibrations of all the free atoms, in which any mode under 1.0 THz counts as that, but for a saddle's unstable one. Diffusion is that of a walk on the listed hops. A hop with no prefactor of its own takes that of r²SCAN's limiting one, and a form with no vibrations of its own takes the entropy of r²SCAN's lowest. The walk's count of parallel paths can be threefold off. The temperatures stand for a working chip, an accelerated test and the hottest step in making its wiring, at zero pressure. The current's force isn't calculated here. Lengths are in Å, volumes in Å³, charges in e and moments in μB. Bader charges are rough, and are left out where the program found their basins unstable.", "search": {"about": "The potential tried the extra atom's hops, alone and in exchange with a neighbour. The defect could have at most two further misplaced atoms or empty sites, within about 5 Å. It sought no saddle over 7 eV. r²SCAN screened the likely hops by single points, and refined the lowest routes by climbing-image elastic bands.", "on the potential": {"forms": 4, "elastic bands": 214}, "in r²SCAN": {"single points": 18, "relaxations": 4, "elastic bands": 4}}, "effective formation energy of its lowest form, eV": {"r²SCAN": 3.98, "PBEsol": 4.03, "RPBE": 3.65, "spread": "0.38 eV, or 10% of their mean size"}, "supercell": [[-10.9202, 0.0, 0.0], [-5.4601, -7.8453, -7.3621], [5.4601, -7.8453, 7.3621]], "perfect crystal, in r²SCAN": {"Si": {"mean Bader charge": 1.01, "mean Bader volume": 9.3}, "Rh": {"mean Bader charge": -0.51, "mean Bader volume": 15.1}}, "forms, with energies over each method's lowest": [{"form": 1, "energy, eV": {"r²SCAN": 0.0, "PBEsol": 0.0, "RPBE": 0.0}, "in r²SCAN": {"parts": [{"part": "Si interstitial", "neighbours": {"Rh": "1 at 2.10, 1 at 2.22, 1 at 2.29, 2 at 2.51, 2 at 2.70", "Si": "2 at 2.45"}, "Bader charge": 1.47, "Bader volume": 7.4}], "dumbbell": "Si and Rh share Rh's site, 2.10 Å apart.", "other atoms far off any site, with that distance": [["Rh", 1.19], ["Rh", 0.68]], "structure": {"elements, in order": "Si33Rh64", "positions": [[-4.2106, -8.8018, 4.4984], [-4.0178, -10.7873, 0.7936], [-7.182, -0.8807, -0.6649], [-1.1984, -6.9202, 2.9063], [-4.218, -4.9091, 4.43], [-3.9474, -6.8045, 0.7683], [-6.932, -12.7603, -0.8188], [-6.6585, -10.7873, -4.4244], [-9.6779, -8.8201, -2.9323], [-3.912, -2.942, 0.7486], [-6.9323, -8.8146, -0.8184], [-6.6578, -6.8087, -4.4559], [-9.6702, -4.9277, -2.8634], [-3.9472, -14.7704, 0.7683], [-7.1819, -5.0038, -0.6646], [-6.2239, -10.7875, 2.9758], [1.3533, -8.7302, 4.4239], [-9.3347, -10.7872, 0.6332], [-1.5109, -1.0028, -0.8074], [-6.6783, -6.838, 2.8897], [1.2009, -4.9058, 4.4847], [-9.4694, -6.8572, 0.7894], [-1.5153, -12.7604, -0.7713], [-12.1877, -10.7872, -4.3093], [-4.2596, -8.8234, -2.8778], [-9.511, -2.9419, 0.8878], [-1.5153, -8.8141, -0.7715], [-12.139, -6.8914, -4.4728], [-4.1077, -4.9986, -2.938], [-9.4693, -14.7177, 0.7889], [-1.5112, -4.8811, -0.8075], [-1.4797, -10.7874, 2.5956], [-0.7054, -10.788, 5.8633], [-5.2779, -8.7537, 2.1972], [-5.1563, -2.9412, -3.3451], [-2.5591, -8.8695, 1.4441], [-8.4453, -2.9423, -1.3143], [-3.7231, -10.7874, 3.2206], [-1.8112, -8.9244, 4.2588], [-0.7881, -10.7872, 0.4225], [-10.0691, -0.9562, -0.4782], [-5.3221, -4.9168, 2.277], [-0.1452, -6.851, 5.1087], [-2.6355, -4.9007, 1.3928], [-2.8772, -6.8417, 5.8976], [-3.5452, -6.8864, 3.1531], [-1.8546, -4.9096, 4.1725], [-0.9075, -6.8689, 0.5003], [-10.0446, -12.7559, -0.559], [-10.7822, -8.8122, -5.0851], [-5.6192, -10.7875, -2.1783], [-8.0956, -8.8289, -5.9693], [-8.3219, -10.7873, -1.5143], [-9.0382, -10.7872, -4.2304], [-7.3144, -8.8195, -3.1895], [-0.9153, -2.9421, 0.5417], [-10.0447, -8.8185, -0.5592], [-5.2779, -12.8213, 2.1974], [-5.6053, -6.8781, -2.2531], [-2.559, -12.705, 1.4442], [-8.3374, -6.8875, -1.4644], [-9.0046, -6.8428, -4.2091], [-7.2707, -4.8047, -3.1032], [-0.9074, -14.7057, 0.5004], [-10.0693, -4.9281, -0.4777], [0.1954, -8.7849, 2.1769], [-11.0795, -2.9424, -2.1335], [-8.0093, -8.661, 1.3569], [-2.8816, -2.9419, -1.5136], [2.4219, -10.7878, 2.7722], [-7.2462, -8.8156, 4.158], [-6.4202, -10.7875, 0.5495], [-4.7377, -1.072, -0.6173], [0.1212, -4.9153, 2.2494], [-5.5827, -6.8585, 5.1077], [-8.0705, -4.8827, 1.5119], [2.5564, -6.946, 5.9299], [1.8733, -6.8336, 3.1651], [-7.3431, -4.9154, 4.2487], [-6.2799, -6.8177, 0.4991], [-4.5735, -12.7731, -0.5008], [-5.3389, -8.8141, -5.113], [-11.0309, -10.7871, -2.251], [-13.5308, -8.8463, -5.8503], [-2.8804, -10.7872, -1.4053], [-3.6449, -10.7873, -4.1309], [-12.8036, -8.8138, -3.1135], [-6.3325, -2.9418, 0.7192], [-4.5738, -8.8016, -0.501], [0.1956, -12.7887, 2.1769], [-11.0429, -6.8708, -2.2547], [-8.0089, -12.9141, 1.3567], [-2.9038, -6.7833, -1.4322], [-3.5876, -6.8953, -4.1971], [-12.7068, -4.914, -3.204], [-6.2798, -14.7572, 0.4987], [-4.7375, -4.812, -0.617]]}}}, {"form": 2, "energy, eV": {"r²SCAN": 0.2, "PBEsol": 0.16, "RPBE": 0.23}, "in r²SCAN": {"parts": [{"part": "Si interstitial", "neighbours": {"Rh": "1 at 2.16, 1 at 2.26, 2 at 2.29, 2 at 2.56", "Si": "1 at 2.21, 1 at 2.49"}}], "dumbbell": "Si and Si share Si's site, 2.21 Å apart.", "other atoms far off any site, with that distance": [["Si", 1.07]], "its vibrations' entropy over form 1's, with thermal expansion, in k": 0.4, "its share of these defects at 300 °C": 0.02}}], "hops, with energies likewise": [{"hop": 1, "from form": 1, "to form": 2, "moves": ["Si goes 1.96 Å along about ⟨010⟩"], "saddle, eV": {"r²SCAN": 0.38, "PBEsol": 0.33, "RPBE": 0.36}, "r²SCAN Vineyard prefactor from form 1, THz": 0.74}, {"hop": 2, "from form": 2, "to form": 2, "moves": ["Si goes 1.87 Å along about ⟨10-2⟩", "Si goes 1.1 Å, from off the sites to Si's site"], "saddle, eV": {"r²SCAN": 0.72, "PBEsol": 0.65, "RPBE": 0.69}, "r²SCAN Vineyard prefactor from form 1, THz": 5.9}, {"hop": 3, "from form": 1, "to form": 2, "moves": ["Si goes 3.24 Å along about ⟨102⟩", "Si goes 1.03 Å, from Si's site to off the sites", "Rh goes 1.19 Å along about ⟨10-2⟩, from off the sites to Rh's site"], "saddle, eV": {"r²SCAN": 1.06, "PBEsol": 1.0, "RPBE": 0.96}, "r²SCAN Vineyard prefactor from form 1, THz": 11.0}], "directions": {"along a": {"the hops in one period of r²SCAN's route, each in some orientation and sense": [2, 2], "limiting hop": {"r²SCAN": 2, "PBEsol": 2, "RPBE": 2}, "migration barrier, eV": {"r²SCAN": 0.72, "PBEsol": 0.65, "RPBE": 0.69, "spread": "0.06 eV, or 9% of their mean size"}, "form 1 isn't on this route, whose barrier from its own lowest form is, in eV": {"r²SCAN": 0.52, "PBEsol": 0.5, "RPBE": 0.46}, "activation energy, with its formation, eV": {"r²SCAN": 4.7, "PBEsol": 4.68, "RPBE": 4.33, "spread": "0.36 eV, or 8% of their mean size"}, "r²SCAN migration volume": -1.2, "rates": {"r²SCAN unstable mode, i THz": 2.4, "r²SCAN Vineyard prefactor from form 1, in the fixed cell, THz": 5.9, "prefactor with thermal expansion, as used, THz": 3.1, "log10 of the passages over one such saddle each way, per second, over the number of defects in the lowest form": {"100 °C": {"r²SCAN": 2.8, "PBEsol": 3.6, "RPBE": 3.2, "spread": 0.8}, "300 °C": {"r²SCAN": 6.2, "PBEsol": 6.7, "RPBE": 6.4, "spread": 0.5}, "400 °C": {"r²SCAN": 7.1, "PBEsol": 7.6, "RPBE": 7.3, "spread": 0.5}}}, "log10 of the defect's own diffusion coefficient at 300 °C, in cm²/s": {"r²SCAN": -9.0, "PBEsol": -8.4, "RPBE": -8.7}, "limiting saddle, in r²SCAN": {"moving atoms": [{"element": "Si", "off the straight line": 0.52, "neighbours": {"Rh": "1 at 2.16, 1 at 2.18, 1 at 2.26, 1 at 2.45, 1 at 2.73", "Si": "1 at 2.28, 1 at 2.40"}, "Bader charge": 1.39, "Bader volume": 7.7}, {"element": "Si", "off the straight line": 0.25, "neighbours": {"Rh": "1 at 2.22, 1 at 2.31, 1 at 2.45, 1 at 2.46, 1 at 2.48, 1 at 2.53, 1 at 2.59", "Si": "1 at 2.28"}, "Bader charge": 1.06, "Bader volume": 8.7}], "structure": {"elements, in order": "Si33Rh64", "positions": [[-1.1283, -10.7703, 2.8862], [-3.935, -8.6869, 4.4951], [-3.9303, -10.8026, 0.8923], [-6.9631, -0.9478, -0.7231], [-1.1304, -6.8003, 2.8672], [-4.2317, -4.9183, 4.4607], [-3.9903, -6.9146, 0.8313], [-6.91, -12.7267, -0.7522], [-6.71, -10.8251, -4.5457], [-9.6447, -8.8329, -2.9071], [-3.986, -2.945, 0.7991], [-6.9353, -8.8995, -0.7521], [-6.5071, -6.9628, -4.4572], [-9.2485, -5.1069, -2.9405], [-3.9192, -14.7152, 0.7989], [-7.0339, -4.923, -0.7285], [-6.8135, -10.7796, 2.9006], [1.0252, -8.7845, 4.4229], [-9.4288, -10.7886, 0.7314], [-1.5218, -0.9609, -0.8031], [-6.7318, -6.8675, 2.898], [1.237, -4.8827, 4.4998], [-9.4091, -6.8732, 0.7518], [-1.5411, -12.7622, -0.7532], [-12.1144, -10.7955, -4.4441], [-4.2731, -8.9098, -2.8764], [-9.388, -2.9547, 0.7875], [-1.5047, -8.8175, -0.7747], [-12.2668, -6.915, -4.5084], [-4.5151, -4.9361, -2.9225], [-9.3987, -14.6759, 0.7634], [-2.0686, -4.9861, -0.6355], [5.0803, 3.4416, 5.1241], [-5.3063, -8.8413, 2.3699], [-5.5761, -2.9213, -2.1657], [-2.5709, -8.8161, 1.4511], [-8.2888, -2.873, -1.4481], [-3.467, -10.815, 3.2629], [-1.6738, -8.7848, 4.1871], [-0.8685, -10.7804, 0.5012], [-9.9568, -0.9233, -0.422], [-5.3103, -4.9273, 2.2632], [-0.1136, -6.7906, 5.1806], [-2.58, -4.8563, 1.5626], [-2.8314, -6.8407, 5.927], [-3.5092, -6.8282, 3.1664], [-1.8287, -4.8858, 4.2292], [-0.8788, -6.7898, 0.4501], [-10.0901, -12.7657, -0.5679], [-10.7558, -8.8288, -5.1014], [-5.5818, -10.8248, -2.205], [-8.0091, -8.943, -5.9731], [-8.3145, -10.8028, -1.4125], [-9.0734, -10.7965, -4.1594], [-7.2559, -8.8983, -3.16], [-0.8322, -3.0401, 0.3162], [-10.0697, -8.8032, -0.5654], [-5.3214, -12.7767, 2.4993], [-5.5851, -6.9739, -2.1511], [-2.563, -12.737, 1.4801], [-8.2813, -6.9258, -1.4717], [-8.8741, -6.9674, -4.2537], [-7.0475, -4.9417, -3.1781], [-0.8845, -14.7422, 0.5058], [-9.8883, -4.9239, -0.5522], [0.1377, -8.7797, 2.1391], [-11.1031, -2.2618, -2.3845], [-8.0749, -8.8374, 1.421], [-2.9258, -2.9154, -1.4776], [1.7443, -10.7771, 3.1213], [-7.5974, -8.7423, 4.1266], [-6.2953, -10.821, 0.5999], [-4.5902, -0.9604, -0.5039], [0.1592, -4.8415, 2.1956], [-5.6127, -6.9591, 5.0839], [-8.026, -4.914, 1.4871], [2.5778, -6.8437, 5.9255], [1.7796, -6.8067, 3.133], [-7.3088, -4.9187, 4.2222], [-6.3398, -6.8959, 0.545], [-4.5489, -12.7368, -0.4441], [-5.336, -8.9784, -5.1844], [-11.0665, -10.7783, -2.2394], [-13.469, -8.8308, -5.8838], [-2.8644, -10.7969, -1.4171], [-3.5651, -10.811, -4.1813], [-12.8081, -8.8404, -3.1642], [-6.3292, -2.9616, 0.5366], [-4.5949, -8.8954, -0.4436], [0.1585, -12.7691, 2.1237], [-11.0755, -6.8452, -2.3609], [-8.0754, -12.7535, 1.4301], [-2.9413, -6.9925, -1.4486], [-3.7636, -6.9752, -4.2308], [-13.1362, -5.0143, -3.2429], [-6.2958, -14.6841, 0.5545], [-4.5785, -4.9413, -0.4683]]}}}, "along b": {"the hops in one period of r²SCAN's route, each in some orientation and sense": [1, 1], "limiting hop": {"r²SCAN": 1, "PBEsol": 1, "RPBE": 1}, "migration barrier, eV": {"r²SCAN": 0.38, "PBEsol": 0.33, "RPBE": 0.36, "spread": "0.05 eV, or 13% of their mean size"}, "activation energy, with its formation, eV": {"r²SCAN": 4.36, "PBEsol": 4.36, "RPBE": 4.01, "spread": "0.35 eV, or 8% of their mean size"}, "r²SCAN migration volume": -0.3, "rates": {"r²SCAN unstable mode, i THz": 1.4, "r²SCAN Vineyard prefactor from form 1, in the fixed cell, THz": 0.74, "prefactor with thermal expansion, as used, THz": 0.65, "log10 of the passages over one such saddle each way, per second, over the number of defects in the lowest form": {"100 °C": {"r²SCAN": 6.7, "PBEsol": 7.3, "RPBE": 6.9, "spread": 0.6}, "300 °C": {"r²SCAN": 8.5, "PBEsol": 8.9, "RPBE": 8.6, "spread": 0.4}, "400 °C": {"r²SCAN": 9.0, "PBEsol": 9.3, "RPBE": 9.1, "spread": 0.3}}}, "log10 of the defect's own diffusion coefficient at 300 °C, in cm²/s": {"r²SCAN": -6.6, "PBEsol": -6.2, "RPBE": -6.5}, "limiting saddle, in r²SCAN": {"moving atoms": [{"element": "Si", "off the straight line": 0.02, "neighbours": {"Rh": "1 at 2.14, 1 at 2.24, 1 at 2.27, 1 at 2.32, 1 at 2.54", "Si": "1 at 2.26, 1 at 2.65"}, "Bader charge": 1.41, "Bader volume": 7.8}], "structure": {"elements, in order": "Si33Rh64", "positions": [[-4.2903, -8.8046, 4.4733], [-4.0063, -10.7889, 0.762], [-7.0171, -0.9988, -0.7868], [-1.226, -6.8955, 2.9173], [-4.2163, -4.8928, 4.4718], [-3.929, -6.8812, 0.8185], [-6.9575, -12.7661, -0.769], [-6.6373, -10.789, -4.417], [-9.6952, -8.845, -2.9366], [-3.8973, -2.9228, 0.7824], [-6.9277, -8.8027, -0.7995], [-6.6825, -6.805, -4.4627], [-9.8018, -4.9365, -2.9059], [-3.9791, -14.7907, 0.7462], [-7.7892, -5.1032, -0.5515], [-6.3312, -10.7838, 2.9626], [1.412, -8.7024, 4.4573], [-9.3579, -10.7724, 0.7043], [-1.4946, -0.9728, -0.7784], [-6.6471, -6.8084, 2.8682], [1.2169, -4.9023, 4.4938], [-9.5248, -6.8897, 0.8383], [-1.4968, -12.7493, -0.7457], [-12.1749, -10.8108, -4.4069], [-4.2816, -8.7893, -2.897], [-9.4975, -2.9352, 0.858], [-1.5252, -8.8422, -0.7925], [-12.1307, -6.9093, -4.4848], [-4.0956, -4.8918, -2.9607], [-9.4187, -14.7185, 0.7833], [-1.6785, -4.9006, -0.7503], [-1.4772, -10.7842, 2.656], [-0.6178, -11.7971, 5.8849], [-5.3102, -8.7325, 2.1631], [-5.31, -2.7756, -3.0875], [-2.5824, -8.8724, 1.4395], [-8.403, -2.9284, -1.3533], [-3.7604, -10.7812, 3.1758], [-1.9265, -8.8567, 4.202], [-0.8178, -10.7913, 0.4569], [-10.0676, -0.964, -0.4903], [-5.2926, -4.8929, 2.2766], [-0.1452, -6.8741, 5.1051], [-2.5631, -4.9023, 1.5458], [-2.8695, -6.8667, 5.9247], [-3.5852, -6.8642, 3.1828], [-1.8532, -4.9058, 4.2332], [-0.9487, -6.8664, 0.5116], [-10.0264, -12.7392, -0.5206], [-10.7828, -8.8755, -5.1339], [-5.6146, -10.7776, -2.1785], [-8.0618, -8.8241, -5.9532], [-8.3208, -10.7646, -1.4723], [-9.0159, -10.7822, -4.1947], [-7.2786, -8.8009, -3.1959], [-0.9136, -2.9638, 0.5357], [-10.0911, -8.8419, -0.5281], [-5.3121, -12.8198, 2.1746], [-5.5853, -6.7784, -2.2591], [-2.5838, -12.7217, 1.4465], [-8.4098, -7.0221, -1.5037], [-9.0611, -6.8783, -4.2332], [-7.4086, -4.8604, -3.1507], [-0.8602, -14.6847, 0.5368], [-10.1351, -4.9477, -0.4659], [0.1826, -8.7815, 2.2279], [-11.0527, -2.9397, -2.1461], [-8.0156, -8.6728, 1.3616], [-2.8368, -2.8854, -1.539], [2.2815, -10.7641, 2.9057], [-7.1937, -8.7892, 4.1623], [-6.3912, -10.7765, 0.5413], [-4.6621, -1.0567, -0.5988], [0.1324, -4.9242, 2.2723], [-5.5775, -6.8334, 5.1437], [-8.0656, -4.8373, 1.6401], [2.5931, -6.9118, 5.9418], [1.9043, -6.8273, 3.1851], [-7.3172, -4.8999, 4.2756], [-6.3166, -6.726, 0.4399], [-4.5924, -12.7789, -0.508], [-5.3267, -8.8143, -5.1291], [-11.043, -10.7845, -2.2532], [-13.5076, -8.8803, -5.912], [-2.884, -10.7844, -1.4123], [-3.6564, -10.7706, -4.127], [-12.8016, -8.8458, -3.176], [-6.3161, -2.9796, 0.5635], [-4.5983, -8.7901, -0.5197], [0.1948, -12.6978, 2.2684], [-11.0729, -6.9146, -2.2594], [-8.0163, -12.8534, 1.4007], [-2.8514, -6.9181, -1.4912], [-3.5726, -6.8804, -4.212], [-12.6965, -4.9169, -3.1751], [-6.3228, -14.7782, 0.4932], [-4.3361, -4.9349, -0.4727]]}}}, "along c": {"the hops in one period of r²SCAN's route, each in some orientation and sense": [3, 2, 1, 3, 2, 1], "limiting hop": {"r²SCAN": 3, "PBEsol": 3, "RPBE": 3}, "migration barrier, eV": {"r²SCAN": 1.06, "PBEsol": 1.0, "RPBE": 0.96, "spread": "0.10 eV, or 10% of their mean size"}, "activation energy, with its formation, eV": {"r²SCAN": 5.04, "PBEsol": 5.03, "RPBE": 4.61, "spread": "0.43 eV, or 9% of their mean size"}, "r²SCAN migration volume": 0.3, "rates": {"r²SCAN unstable mode, i THz": 2.1, "r²SCAN Vineyard prefactor from form 1, in the fixed cell, THz": 11.0, "prefactor with thermal expansion, as used, THz": 13.0, "log10 of the passages over one such saddle each way, per second, over the number of defects in the lowest form": {"100 °C": {"r²SCAN": -1.3, "PBEsol": -0.3, "RPBE": 0.1, "spread": 1.4}, "300 °C": {"r²SCAN": 3.8, "PBEsol": 4.4, "RPBE": 4.6, "spread": 0.8}, "400 °C": {"r²SCAN": 5.1, "PBEsol": 5.7, "RPBE": 5.9, "spread": 0.8}}}, "log10 of the defect's own diffusion coefficient at 300 °C, in cm²/s": {"r²SCAN": -11.1, "PBEsol": -10.5, "RPBE": -10.2}, "limiting saddle, in r²SCAN": {"moving atoms": [{"element": "Si", "off the straight line": 0.66, "neighbours": {"Rh": "1 at 2.15, 1 at 2.17, 1 at 2.33, 1 at 2.42, 1 at 2.49, 1 at 2.63", "Si": "1 at 2.24"}, "Bader charge": 1.34, "Bader volume": 7.9}, {"element": "Si", "off the straight line": 0.65, "neighbours": {"Rh": "1 at 2.18, 1 at 2.22, 1 at 2.27, 1 at 2.35, 1 at 2.44", "Si": "1 at 2.24, 1 at 2.55"}, "Bader charge": 1.36, "Bader volume": 7.7}, {"element": "Rh", "off the straight line": 0.05, "neighbours": {"Si": "3 at 2.49, 1 at 2.53, 1 at 2.81, 1 at 2.83", "Rh": "1 at 2.75, 1 at 2.77, 2 at 2.80, 1 at 2.83, 1 at 2.85, 1 at 2.88, 1 at 3.11"}, "Bader charge": -0.39, "Bader volume": 14.8}], "structure": {"elements, in order": "Si33Rh64", "positions": [[-4.2417, -8.8585, 4.4665], [-3.9605, -10.776, 0.7682], [-7.0575, -0.9319, -0.7641], [-1.2162, -6.8908, 2.8707], [-4.2757, -4.9083, 4.4396], [-4.1305, -6.991, 0.8074], [-6.9634, -12.728, -0.8497], [-6.5838, -10.7665, -4.4264], [-9.747, -8.8241, -2.9794], [-2.833, -3.245, 1.0651], [-7.0196, -8.871, -0.8135], [-6.6845, -6.8705, -4.4617], [-9.6851, -4.9013, -2.9316], [-3.9805, -14.6128, 0.7903], [-7.0694, -4.9524, -0.7877], [-6.7319, -10.8054, 2.8984], [1.1766, -8.8391, 4.3895], [-9.4065, -10.8013, 0.7799], [-1.4292, -0.9233, -0.8295], [-6.6755, -6.8907, 2.9229], [1.271, -4.8705, 4.4519], [-9.3127, -6.944, 0.7464], [-1.5029, -12.7215, -0.7693], [-12.0271, -10.7715, -4.3268], [-4.2078, -8.8225, -2.8968], [-9.3341, -2.9373, 0.7853], [-1.478, -8.8248, -0.7956], [-12.1719, -6.8219, -4.473], [-4.2909, -4.8934, -2.85], [-9.4158, -14.6501, 0.7929], [-1.3998, -4.9491, -0.8318], [-1.2253, -10.7787, 2.885], [0.6592, -10.5252, 7.5211], [-5.3404, -8.849, 2.2369], [-5.6521, -2.9211, -2.1665], [-2.5803, -8.7977, 1.4103], [-8.3724, -2.9214, -1.5264], [-3.5852, -10.7776, 3.1386], [-1.8388, -8.8139, 4.1884], [-0.8586, -10.7768, 0.5097], [-9.9917, -0.9551, -0.5165], [-5.3435, -4.9408, 2.2169], [-0.1924, -6.7378, 5.0428], [-2.5401, -5.3819, 1.3646], [-2.8739, -6.8286, 5.8922], [-3.6564, -6.9242, 3.2198], [-1.9221, -4.8778, 4.1113], [-0.6943, -6.9394, 0.4639], [-10.0516, -12.741, -0.5261], [-10.8148, -8.8604, -5.246], [-5.5972, -10.7981, -2.2711], [-8.0516, -8.7656, -6.0229], [-8.3196, -10.8209, -1.4763], [-9.1019, -10.7844, -4.1974], [-7.3502, -8.8385, -3.2023], [-0.7222, -2.9369, 0.4464], [-9.9944, -8.8648, -0.5687], [-5.3346, -12.7366, 2.2522], [-5.6264, -6.8743, -2.234], [-2.5833, -12.726, 1.4337], [-8.3409, -6.8866, -1.5145], [-9.0713, -6.8815, -4.2387], [-7.3148, -4.8969, -3.1756], [-0.8463, -14.6907, 0.5238], [-9.9687, -4.9092, -0.5313], [0.1423, -8.8495, 2.2104], [-11.0681, -2.9574, -2.2553], [-8.0668, -8.8813, 1.4716], [-2.918, -2.8803, -1.3484], [1.8162, -10.8068, 3.1972], [-7.3431, -8.8494, 4.208], [-6.3486, -10.8017, 0.5144], [-4.6341, -0.6804, -0.6719], [0.1629, -4.9058, 2.2617], [-5.6088, -6.8813, 5.1341], [-8.119, -5.0824, 1.5192], [2.6487, -6.7659, 5.9028], [1.8522, -6.8988, 3.2052], [-7.2875, -4.8962, 4.1906], [-6.4286, -6.9219, 0.498], [-4.5933, -12.7131, -0.5276], [-5.3054, -8.8072, -5.114], [-11.0518, -10.7828, -2.1876], [-13.5506, -8.6575, -5.8681], [-2.8699, -10.7676, -1.4571], [-3.5205, -10.7648, -4.2309], [-12.7489, -8.784, -3.172], [-6.8574, -2.9951, 0.7003], [-4.6446, -8.861, -0.5422], [0.1291, -12.7387, 2.2424], [-11.0448, -6.8395, -2.271], [-8.0691, -12.7249, 1.4569], [-2.8692, -6.866, -1.3626], [-3.6302, -6.8265, -4.1411], [-12.8358, -4.887, -3.1316], [-6.3742, -14.6315, 0.5015], [-4.6783, -4.9175, -0.4663]]}}}}, "for reference, copper's vacancy, calculated alike": {"migration barrier, eV": {"r²SCAN": 0.81, "PBEsol": 0.82, "RPBE": 0.69}, "activation energy, with its formation, eV": {"r²SCAN": 1.96, "PBEsol": 2.07, "RPBE": 1.68}}, "run_times": ["r²SCAN relaxation of the crystal, and its stresses in each functional, in our DFT code (12 atoms): 176 s on 16 vCPUs (AMD EPYC).", "r²SCAN relaxation in our DFT code (96 atoms): 24 s on 16 vCPUs (AMD EPYC).", "r²SCAN single point, with a search for lower electronic states, in our DFT code (96 atoms): 372 s on 16 vCPUs (AMD EPYC).", "PBEsol single point, with a search for lower electronic states, in our DFT code (96 atoms): 232 s on 16 vCPUs (AMD EPYC).", "RPBE single point, with a search for lower electronic states, in our DFT code (96 atoms): 174 s on 16 vCPUs (AMD EPYC).", "r²SCAN vibrations in our DFT code, 6 runs (96 to 97 atoms): 31 to 1,139 s each on one H200.", "search for forms and paths on a learned potential (97 atoms): 3,603 s on 16 vCPUs (AMD EPYC).", "r²SCAN single points on proposed structures in our DFT code, 3 runs (97 atoms): 398 to 425 s each on 16 vCPUs (AMD EPYC).", "r²SCAN relaxation in our DFT code, 4 runs (97 atoms): 12 to 17 s each on one H200.", "r²SCAN climbing-image elastic band in our DFT code, 4 runs (97 atoms): 37 to 41 s each on one H200.", "r²SCAN single point, with a search for lower electronic states, in our DFT code, 5 runs (97 atoms): 18 to 32 s each on one H200.", "PBEsol single point, with a search for lower electronic states, in our DFT code, 5 runs (97 atoms): 12 to 20 s each on one H200.", "RPBE single point, with a search for lower electronic states, in our DFT code, 5 runs (97 atoms): 12 to 23 s each on one H200."]}